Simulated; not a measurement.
{"formula": "Sc2PtAl", "space_group": "P4/mmm", "property": "plasma frequency and Fermi velocity", "method": {"name": "r²SCAN", "program": "The DFT code and BoltzTraP2 26.3.1", "known_error": "In our tests on 28 metals, its plasma frequencies missed the measured ones by 13% in the median and were mostly too high, most of all in the magnets Fe and FeSn, at 1.7 and 2.6 times the measured."}, "notes": ["BoltzTraP2 interpolated the bands from 605 irreducible k-points. The sums over the Fermi surface are at 300 K, without spin–orbit coupling. The plasma frequency is Drude's, unscreened. All electrons are taken to have one mean free path λ, which isn't calculated. Correlations that make electrons heavier are left out."], "structure": {"cell": {"a": 3.387, "c": 6.421}, "sites": [["Sc", "2g", 0, 0, 0.2387], ["Pt", "1c", 0.5, 0.5, 0], ["Al", "1d", 0.5, 0.5, 0.5]], "relaxed_in": "r²SCAN", "starting_structure": "a guess, made by putting other elements into a known structure and scaling its cell"}, "values": {"plasma_frequency_eV": 4.3, "rms_fermi_velocity_1e5_m_per_s": 6.24, "resistivity_times_mean_free_path_1e-16_ohm_m2": 17.1, "lowest_plasma_frequency_eV": 3.54, "highest_plasma_frequency_eV": 4.63, "resistivity_times_mean_free_path_along_best_axis_1e-16_ohm_m2": 14.8, "resistivity_times_mean_free_path_along_worst_axis_1e-16_ohm_m2": 24.6}, "ground_state": {"method": "r²SCAN", "program": "dft", "energy_above_hull_meV_per_atom": 66, "magnetic_order": "none"}, "notes_on_the_results": {"notes": ["The plasma frequency is 4.63 eV in the ab plane and 3.54 along c, with a root mean square of 4.30. On their own k-mesh, these sums have 0.33 states per eV and atom at the Fermi level.", "The resistivity times λ is 14.8 × 10⁻¹⁶ Ω m² in the ab plane and 24.6 along c, with a harmonic mean of 17.1."]}, "run_times": {"this_property": ["r²SCAN single point with band energies, 5 runs (4 atoms, 576 k-points): from 7 s (bands at 105 k-points) to 12 s (bands at 320 k-points) on 4 vCPUs (AMD EPYC), summing to 46 s.", "BoltzTraP2, band interpolation and Boltzmann transport, 3 runs (4 atoms, 4 bands): from 7 s (105 irreducible k-points) to 9 s (605 irreducible k-points) on 4 vCPUs (AMD EPYC), summing to 24 s.", "Together these used 4.7 vCPU-minutes."]}}